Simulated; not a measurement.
{"formula": "ScMg3Pd2", "space_group": "Fd-3m", "property": "Bader charges", "method": {"name": "r²SCAN, with Bader's analysis of the density", "program": "our DFT code", "known_error": "In our tests on over 100 crystals, our DFT code's and VASP's mean charges of an element differed by 0.01 e in the median, and by about 0.3 e at most, in perchlorates, where our DFT code's match a calculation with all the electrons."}, "notes": ["A Bader charge is not an oxidation state: in a salt it's usually smaller, and in an alloy it also counts how the atoms share the space.", "Our own script averages the atoms' charges, and gives any maximum of the density on a bond between two like atoms of a non-metal or metalloid to those atoms.", "Electrons between the atoms, as in an electride, count as an atom's unless the density has a maximum there."], "caution": "The crystal's structure or ground state is in some doubt; see the notes after the results.", "structure": {"origin_choice": 2, "cell": {"a": 12.214}, "sites": [["Sc", "16c", 0, 0, 0], ["Mg", "48f", 0.436, 0.125, 0.125], ["Pd", "32e", 0.2162, 0.2162, 0.2162]], "relaxed_in": "r²SCAN", "starting_structure": "a guess, made by putting other elements into another crystal's structure, and relaxing or resizing it with learned potentials"}, "values": {"mean_charges_e": {"Sc": 1.52, "Mg": 1.39, "Pd": -2.85}, "mean_basin_volumes_Å3": {"Sc": 11.0, "Mg": 8.5, "Pd": 38.8}}, "ground_state": {"method": "r²SCAN", "program": "our DFT code", "energy_above_hull_meV_per_atom": 0, "magnetic_order": "none"}, "notes_on_the_results": {"notes": ["The remaining notes are on the crystal's structure and ground state.", "Learned potentials relaxed some other structures of this formula and put them higher, and DFT didn't calculate them, so one may still be lower."]}, "run_times": {"this_property": ["Our DFT code, r²SCAN single point with Bader charges (24 atoms, 6×6×6 k-mesh): 71 s on 4 vCPUs (Intel Xeon)."]}}